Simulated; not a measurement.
{"step": "SiBr3N(CH3)2* → SiBr2N(CH3)2* + Br*", "face": "C54-TiSi₂(111)", "method": "r²SCAN+rVV10 single points in two plane-wave PAW programs, our DFT code and VASP 6.6.1 (at 600 eV, mostly on its GW or hard potentials, with real-space projectors and from a rough start in RPBE), on a saddle and the minima on its two sides, as rev-vdW-DF2 made them from a learned potential's path. They share the slab of 72 atoms, the k-mesh and the smearing. Both values are without spin, so that they can be compared. rev-vdW-DF2 found no moment at the saddle, though r²SCAN may have a lower, magnetic state. The minima needn't be the lowest states of the reactants and products, and a star marks what is adsorbed. This tests the programs, and says nothing of the functional's own error.", "bonded": {"before": "no bond to the slab", "top": "Si to 1 Si; Br to 1 Ti", "after": "Si to 1 Si; Br to 1 Si and 1 Ti"}, "top_above_the_minimum_before_it_eV": {"our DFT code": 0.61, "VASP": 0.616, "difference": "0.006 eV, 1.0% of their mean size"}, "top_above_the_minimum_after_it_eV": {"our DFT code": 1.041, "VASP": 1.045, "difference": "0.004 eV, 0.4% of their mean size"}, "run_times": ["r²SCAN+rVV10 single point on a slab in our DFT code, with a search for lower electronic states, 3 runs (85 atoms): 109 to 524 s each on 16 vCPUs (AMD EPYC, Intel Xeon)."]}